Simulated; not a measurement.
{"formula": "Cu6TiNbSe8", "space_group": "P-42m", "property": "magnetic ground state among collinear orders", "method": {"name": "r²SCAN", "program": "dft", "known_error": "On metals with no moment on V to Ni or in an f shell in our tests, it told rightly whether a magnet has a net moment or is an antiferromagnet in 4 of 7, gave moments to 7 of 18 that have no magnetic order, and made weak magnets' moments several times too large. Its competing phases and elements may have used any of our builds. Put on one zero, their energies agreed within 0.13 meV per atom in nine of ten, but about one magnetic run in fifty ended in another state."}, "notes": ["The moments are spins alone, and a site's is that within a sphere whose radius is about 0.4 of its atom's shortest bond.", "A label such as Cu1 counts that element's sites, in the structure's order."], "caution": "Some of these results are doubtful; see the notes after them.", "structure": {"cell": {"a": 5.652, "c": 11.317}, "sites": [["Cu", "2e", 0.5, 0, 0], ["Cu", "2f", 0.5, 0, 0.5], ["Cu", "2g", 0, 0, 0.2496], ["Ti", "1a", 0, 0, 0], ["Nb", "1c", 0, 0, 0.5], ["Se", "4n", 0.2458, 0.2458, 0.123], ["Se", "4n", 0.2497, 0.2497, 0.6248]], "relaxed_in": "r²SCAN", "starting_structure": "a guess, made by putting other elements into another crystal's structure, and relaxing or resizing it with learned potentials"}, "values": {"magnetic_order": "ferromagnetic", "kind_of_order_is_decided_in_this_method": false, "net_moment_μB_per_formula_unit": 0.43, "magnetisation_T": 0.014, "site_moments_μB": {"Cu1": 0.07}, "spin_polarisation_at_fermi_level_percent": -27, "list_of_orders": [{"order": "parallel spins", "energy_meV_per_magnetic_atom": 0}, {"order": "no moments", "energy_meV_per_magnetic_atom": 1.1}]}, "ground_state": {"method": "r²SCAN", "program": "dft", "energy_above_hull_meV_per_atom": 2}, "notes_on_the_results": {"notes": ["By their coarse meshes of k-points, the list's energies can be several meV off.", "The polarisation is averaged over about 0.1 eV, and is negative since it favours the minority spin.", "The magnetic order is undecided, since no order with opposed spins was tried. The values are for parallel spins. DFT often gives a metal weak moments that the real one lacks, so this one's may not be real.", "This is the lowest state found from two collinear starts. The list's distances and energies, per magnetic atom, are from rougher runs with fewer k-points, on the structure relaxed from parallel spins. With the full k-points, and relaxed only where that promised a gain, the best other state lies 0.7 meV per magnetic atom higher. The atoms that count as magnetic here are 1/3 of the Cu.", "The ground state's Fermi level lies about 0.3 eV below a gap of about 1.4 eV, with 1 hole between them for every 16 atoms. It isn't a half-metal: the majority spin has a gap of 1.53 eV, but the Fermi level lies 0.21 eV below it."]}}